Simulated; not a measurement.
{"series": "Co clusters on α-cristobalite SiO₂(101) with 4.9 NH₂ per nm²", "what_changes": "the number of atoms", "about": "These values are gathered from the members' own records, and the series may have further members that aren't given here. A pair of members is compared in the methods that have both. The methods disagree on it if two put it in opposite orders, each by more than any stated margin, and it's otherwise too close to tell if one is within that margin. Signs are counted likewise. A percentage is null where the mean size is within the margin. Agreement between methods doesn't show that they're right.", "quantities": [{"quantity": "heaped less flat, for the whole cluster (positive if flat is lower), in eV", "methods_and_checks": ["Slab DFT in our DFT code, on the lowest flat and heaped clusters that a search with learned potentials and DFT found. Each semilocal method relaxed those, and any hybrid's or VASP's values are single points. A positive binding is a gain. One that breaks or much stretches a bond of the slab counts as reacted, and is used only where no other was found, or where most clusters react. A cluster is heaped if an atom sits on top of others, or stands over 1.2 Å above one and clearly further from the slab, so an upright one counts. Any other is called flat, and can be tilted, puckered or even three-dimensional. Either may be a saddle. This method missed our own marks against measurements. In r²SCAN+rVV10, dimers' binding on metals had a median error of 47% (0.09 eV; always guessing the measured median gives 34%), too strong in 6 of 14, with the right sign in 10 of 11 changes over 0.1 eV. Lone atoms' binding, nearly all on metals, had a median error of 26% (0.53 eV; always guessing the measured median gives 15%), too strong in 21 of 26, with the right sign in 48 of 62 changes over 0.1 eV. Whether the flat cluster of six is the lower gave the observed wetting in 50 of 59 pairs, and wrongly said 'wets' in 9 and 'does not wet' in 0, while guessing that metals alone are wetted gets 50. No nitride, silica or passivated face was among these. The search can miss a form's lowest cluster, and the slab, its mesh or a sheet's cell can be too small. A search of twice the effort from another seed, on 25 random pairs whose surface mostly stays intact, ended over 0.1 eV lower for 8 of 129 structures and as much higher for 1 (by at most 1.2 eV, or 11% of that one's binding against free atoms). It found 6 forms that the first hadn't, and missed 3. With a denser mesh (and a metal one layer thicker) or a wider sheet, the binding per atom of 12 clusters of four against free atoms moved by at most 0.09 eV (2%). Heaped less flat moved by at most 0.11 eV (10% of its mean size), but for one case whose new search missed the lowest heap, by 2.0 eV."], "members": [{"member": "2 atoms", "note": "A reacted structure lies 1.4 eV lower in r²SCAN+rVV10. Its own record lists doubts.", "r²SCAN+rVV10": -0.03, "PBEsol": -0.57, "rev-vdW-DF2": -0.38, "HSE06+D3(BJ)": 0.11}, {"member": "3 atoms", "note": "Its flat form's atoms differ in height by 1.2 Å, so that form isn't a level layer. Its own record lists doubts.", "r²SCAN+rVV10": 0.13, "PBEsol": -0.14, "rev-vdW-DF2": 0.11}, {"member": "4 atoms", "note": "Its flat form's atoms differ in height by 1.2 Å, so that form isn't a level layer. A reacted structure lies 0.9 eV lower in r²SCAN+rVV10. Its own record lists doubts.", "r²SCAN+rVV10": -0.52, "PBEsol": 0.04, "rev-vdW-DF2": -0.4, "HSE06+D3(BJ)": -1.13}, {"member": "6 atoms", "note": "Its flat form's atoms differ in height by 1.0 Å, so that form isn't a level layer. Its own record lists doubts.", "r²SCAN+rVV10": -1.73, "PBEsol": -2.35, "HSE06+D3(BJ)": -1.15}], "agreement": {"margin": 0.05, "all methods": {"on_each_member's_sign": {"agree": 1, "disagree": 2, "too_close_to_tell": 1}, "on_each_pair's_order": {"agree": 3, "disagree": 2, "too_close_to_tell": 1}}, "PBEsol against r²SCAN+rVV10": {"on_each_member's_sign": {"agree": 1, "disagree": 1, "too_close_to_tell": 2}, "on_each_pair's_order": {"agree": 4, "disagree": 2}, "mean_difference": -0.217, "mean_absolute_difference_as_percent_of_the_mean_size": 82.6, "mean_absolute_difference_in_changes_between_members_as_percent_of_their_mean_size": 62.8}, "rev-vdW-DF2 against r²SCAN+rVV10": {"on_each_member's_sign": {"agree": 2, "disagree": 0, "too_close_to_tell": 1}, "on_each_pair's_order": {"agree": 2, "disagree": 0, "too_close_to_tell": 1}, "mean_difference": -0.0833, "mean_absolute_difference_as_percent_of_the_mean_size": 72.1, "mean_absolute_difference_in_changes_between_members_as_percent_of_their_mean_size": 72.3}, "HSE06+D3(BJ) against r²SCAN+rVV10": {"on_each_member's_sign": {"agree": 2, "disagree": 0, "too_close_to_tell": 1}, "on_each_pair's_order": {"agree": 2, "disagree": 0, "too_close_to_tell": 1}, "mean_difference": 0.0367, "mean_absolute_difference_as_percent_of_the_mean_size": 58.3, "mean_absolute_difference_in_changes_between_members_as_percent_of_their_mean_size": 70.0}}}, {"quantity": "binding of the last atom, against a lone adatom, in eV", "methods_and_checks": ["Slab DFT in our DFT code, on the lowest flat and heaped clusters that a search with learned potentials and DFT found. Each semilocal method relaxed those, and any hybrid's or VASP's values are single points. A positive binding is a gain. One that breaks or much stretches a bond of the slab counts as reacted, and is used only where no other was found, or where most clusters react. A cluster is heaped if an atom sits on top of others, or stands over 1.2 Å above one and clearly further from the slab, so an upright one counts. Any other is called flat, and can be tilted, puckered or even three-dimensional. Either may be a saddle. This method missed our own marks against measurements. In r²SCAN+rVV10, dimers' binding on metals had a median error of 47% (0.09 eV; always guessing the measured median gives 34%), too strong in 6 of 14, with the right sign in 10 of 11 changes over 0.1 eV. Lone atoms' binding, nearly all on metals, had a median error of 26% (0.53 eV; always guessing the measured median gives 15%), too strong in 21 of 26, with the right sign in 48 of 62 changes over 0.1 eV. Whether the flat cluster of six is the lower gave the observed wetting in 50 of 59 pairs, and wrongly said 'wets' in 9 and 'does not wet' in 0, while guessing that metals alone are wetted gets 50. No nitride, silica or passivated face was among these. The search can miss a form's lowest cluster, and the slab, its mesh or a sheet's cell can be too small. A search of twice the effort from another seed, on 25 random pairs whose surface mostly stays intact, ended over 0.1 eV lower for 8 of 129 structures and as much higher for 1 (by at most 1.2 eV, or 11% of that one's binding against free atoms). It found 6 forms that the first hadn't, and missed 3. With a denser mesh (and a metal one layer thicker) or a wider sheet, the binding per atom of 12 clusters of four against free atoms moved by at most 0.09 eV (2%). Heaped less flat moved by at most 0.11 eV (10% of its mean size), but for one case whose new search missed the lowest heap, by 2.0 eV."], "members": [{"member": "2 atoms", "note": "A reacted structure lies 1.4 eV lower in r²SCAN+rVV10. Its own record lists doubts.", "r²SCAN+rVV10": 0.74, "PBEsol": 0.44, "rev-vdW-DF2": 0.58, "HSE06+D3(BJ)": 0.96}, {"member": "3 atoms", "note": "Its flat form's atoms differ in height by 1.2 Å, so that form isn't a level layer. Its own record lists doubts.", "r²SCAN+rVV10": 1.08, "PBEsol": 1.19, "rev-vdW-DF2": 1.22}, {"member": "4 atoms", "note": "Its flat form's atoms differ in height by 1.2 Å, so that form isn't a level layer. A reacted structure lies 0.9 eV lower in r²SCAN+rVV10. Its own record lists doubts.", "r²SCAN+rVV10": 1.79, "PBEsol": 1.76, "rev-vdW-DF2": 1.76}, {"member": "5 atoms", "note": "Its own record lists doubts.", "r²SCAN+rVV10": 1.58, "PBEsol": 1.5, "rev-vdW-DF2": 1.39}, {"member": "6 atoms", "note": "Its flat form's atoms differ in height by 1.0 Å, so that form isn't a level layer. Its own record lists doubts.", "r²SCAN+rVV10": 2.25, "PBEsol": 2.67, "rev-vdW-DF2": 2.53}], "agreement": {"margin": 0.05, "all methods": {"on_each_member's_sign": {"agree": 5, "disagree": 0}, "on_each_pair's_order": {"agree": 10, "disagree": 0}}, "PBEsol against r²SCAN+rVV10": {"on_each_member's_sign": {"agree": 5, "disagree": 0}, "on_each_pair's_order": {"agree": 10, "disagree": 0}, "mean_difference": 0.024, "mean_absolute_difference_as_percent_of_the_mean_size": 12.6, "mean_absolute_difference_in_changes_between_members_as_percent_of_their_mean_size": 43.7}, "rev-vdW-DF2 against r²SCAN+rVV10": {"on_each_member's_sign": {"agree": 5, "disagree": 0}, "on_each_pair's_order": {"agree": 10, "disagree": 0}, "mean_difference": 0.008, "mean_absolute_difference_as_percent_of_the_mean_size": 10.8, "mean_absolute_difference_in_changes_between_members_as_percent_of_their_mean_size": 33.2}}}, {"quantity": "energy per atom over the bulk metal, in eV", "methods_and_checks": ["Slab DFT in our DFT code, on the lowest flat and heaped clusters that a search with learned potentials and DFT found. Each semilocal method relaxed those, and any hybrid's or VASP's values are single points. A positive binding is a gain. One that breaks or much stretches a bond of the slab counts as reacted, and is used only where no other was found, or where most clusters react. A cluster is heaped if an atom sits on top of others, or stands over 1.2 Å above one and clearly further from the slab, so an upright one counts. Any other is called flat, and can be tilted, puckered or even three-dimensional. Either may be a saddle. This method missed our own marks against measurements. In r²SCAN+rVV10, dimers' binding on metals had a median error of 47% (0.09 eV; always guessing the measured median gives 34%), too strong in 6 of 14, with the right sign in 10 of 11 changes over 0.1 eV. Lone atoms' binding, nearly all on metals, had a median error of 26% (0.53 eV; always guessing the measured median gives 15%), too strong in 21 of 26, with the right sign in 48 of 62 changes over 0.1 eV. Whether the flat cluster of six is the lower gave the observed wetting in 50 of 59 pairs, and wrongly said 'wets' in 9 and 'does not wet' in 0, while guessing that metals alone are wetted gets 50. No nitride, silica or passivated face was among these. The search can miss a form's lowest cluster, and the slab, its mesh or a sheet's cell can be too small. A search of twice the effort from another seed, on 25 random pairs whose surface mostly stays intact, ended over 0.1 eV lower for 8 of 129 structures and as much higher for 1 (by at most 1.2 eV, or 11% of that one's binding against free atoms). It found 6 forms that the first hadn't, and missed 3. With a denser mesh (and a metal one layer thicker) or a wider sheet, the binding per atom of 12 clusters of four against free atoms moved by at most 0.09 eV (2%). Heaped less flat moved by at most 0.11 eV (10% of its mean size), but for one case whose new search missed the lowest heap, by 2.0 eV."], "members": [{"member": "2 atoms", "note": "A reacted structure lies 1.4 eV lower in r²SCAN+rVV10. Its own record lists doubts.", "r²SCAN+rVV10": 3.0, "PBEsol": 3.29, "rev-vdW-DF2": 3.04}, {"member": "3 atoms", "note": "Its flat form's atoms differ in height by 1.2 Å, so that form isn't a level layer. Its own record lists doubts.", "r²SCAN+rVV10": 2.76, "PBEsol": 2.97, "rev-vdW-DF2": 2.73}, {"member": "4 atoms", "note": "Its flat form's atoms differ in height by 1.2 Å, so that form isn't a level layer. A reacted structure lies 0.9 eV lower in r²SCAN+rVV10. Its own record lists doubts.", "r²SCAN+rVV10": 2.47, "PBEsol": 2.66, "rev-vdW-DF2": 2.44}, {"member": "5 atoms", "note": "Its own record lists doubts.", "r²SCAN+rVV10": 2.33, "PBEsol": 2.53, "rev-vdW-DF2": 2.34}, {"member": "6 atoms", "note": "Its flat form's atoms differ in height by 1.0 Å, so that form isn't a level layer. Its own record lists doubts.", "r²SCAN+rVV10": 2.13, "PBEsol": 2.25, "rev-vdW-DF2": 2.09}], "agreement": {"margin": 0.04, "all methods": {"on_each_member's_sign": {"agree": 5, "disagree": 0}, "on_each_pair's_order": {"agree": 10, "disagree": 0}}, "PBEsol against r²SCAN+rVV10": {"on_each_member's_sign": {"agree": 5, "disagree": 0}, "on_each_pair's_order": {"agree": 10, "disagree": 0}, "mean_difference": 0.202, "mean_absolute_difference_as_percent_of_the_mean_size": 8.0, "mean_absolute_difference_in_changes_between_members_as_percent_of_their_mean_size": 16.6}, "rev-vdW-DF2 against r²SCAN+rVV10": {"on_each_member's_sign": {"agree": 5, "disagree": 0}, "on_each_pair's_order": {"agree": 10, "disagree": 0}, "mean_difference": -0.01, "mean_absolute_difference_as_percent_of_the_mean_size": 1.2, "mean_absolute_difference_in_changes_between_members_as_percent_of_their_mean_size": 9.2}}}]}